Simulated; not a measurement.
{"material": "F-43m NiMnSb(111) on P6₃/mmc BN(0001)", "family": "metals on semiconductors and insulators", "design": {"substrate": "BN", "film": "NiMnSb", "fit": 1}, "method": "One abrupt interface between two stoichiometric slabs in vacuum, at 0 K, with the film strained to the substrate. Indices are on the axes of each space group's standard setting. Each crystal was relaxed beforehand in r²SCAN+rVV10 in VASP. The learned potential PET-MAD ranked its faces and endings, and with D3 chose the arrangement, and but for magnetic metals and some other magnets set the film's thinning and inner displacements and each slab's far face, which DFT holds as they are. r²SCAN+rVV10 in our DFT code (PAW, 480 eV, dipole correction) relaxed up to 6 Å on each side of the interface, and the same atoms of each slab alone, for up to three pairs of endings. The values are those of the pair with the highest work of separation less the cost of its two cuts, which is the potential's less what the bare slabs gain in DFT. Band edges are those of the unstrained bulk crystals in HSE06, plus any spin–orbit shift from r²SCAN in VASP, lined up by the atoms' potentials in each slab's middle, and followed to the interface along any field there.", "check_against_measurements": {"summary": "The barriers were compared with published measurements on 249 pairs, whatever face was measured and with a pair's two barriers related by its measured gap, and were 0.45 eV off for electrons and 0.53 for holes (root mean square), with the largest misses on wide gaps. Their differences between two substrates under one metal beat predicting none, though for electrons only narrowly without the gaps of over 5 eV, but those between two metals on one substrate didn't: they were 0.44 eV off against 0.38, though 70% of those measured at 0.2 eV or more had the right sign. The works were compared with those of 62 pairs, mostly from liquid drops on ceramics or glass and then raised by 28% (the median by which the solid metals' calculated surface energies exceed their liquids' measured surface tensions), and were 0.76 J/m² too high on average, most of all on nitrides, SiC and diamond, and their differences were worse than predicting none (1.04 against 0.54 J/m²). The dipole is unchecked. Where two metals' barriers were calculated to differ by 0.65 eV or more, the measured difference was typically a third of that, so a ranking of metals is the calculation's, and may not hold in real contacts. The 25 electron barriers that were calculated at 0.6 eV or less, with 1.5 eV or more for holes, were 0.5 eV too low on average. About a fifth of the library was added after this comparison: most of its magnets, ordered alloys and semimetals, every crystal of over 24 atoms, and those with Pr, Nd or a noble gas. Eleven electron barriers with those metals, seven of them Cr's, were then 0.77 eV off, or 0.43 without Cr on BN, which was 2.2 eV too low. Three more were stopped unfinished.", "properties": {"electron barrier": {"bar": "missed, with an error in a change of substrate of 0.63 eV, against a bar of 0.40 and 1.31 for predicting no change", "least_change_taken_as_resolved": "0.65 eV"}, "hole barrier": {"bar": "missed, with an error in a change of substrate of 0.80 eV, against a bar of 0.40 and 1.71 for predicting no change", "least_change_taken_as_resolved": "0.8 eV"}}, "failed": {"a barrier's change between two metals on one substrate": "an error of 0.44 eV, against a bar of 0.40 and 0.38 for predicting no change", "work of separation": "an error in a change of 1.04 J/m², against a bar of 0.45 and 0.54 for predicting no change"}}, "known_limit": "Against measurements of liquid metals on crystals with a gap, this method's works of separation did worse than predicting no change. They are those of ideal, clean faces, and can be many times the measured ones, above all on diamond, SiC and nitrides.", "warnings": ["r²SCAN often makes a magnetic metal's moments too large, as it may NiMnSb's.", "Nothing tests how far the two crystals would react in time, or whether this interface could be grown. Other faces, endings or oxygen contents can give very different values."], "substrate": {"formula": "BN", "space_group": "P6_3/mmc", "lattice_lengths_A": [2.502, 2.502, 6.471], "face": "(0001)", "cells_in_the_ending": 1, "outer_planes_before_relaxing": "BN, BN at 3.2 Å", "on_the_relaxed_bare_face": "each element's outermost atom lies at a depth of 0.0 Å for B and 0.0 Å for N", "hse06_gap_eV": 5.52, "r2scan_rvv10_gap_without_spin_orbit_coupling_eV": 4.72, "spin_orbit_coupling_included": false, "bare_ionisation_energy_eV": 6.58, "bare_electron_affinity_eV": 1.06}, "film": {"formula": "NiMnSb", "space_group": "F-43m", "lattice_lengths_A": [5.867, 5.867, 5.867], "face": "(111)", "cells_in_the_ending": 1, "outer_planes_before_relaxing": "Mn, Ni at 0.8 Å, Sb at 1.7 Å", "on_the_relaxed_bare_face": "each element's outermost atom lies at a depth of 0.0 Å for Mn, 0.6 Å for Ni and 1.2 Å for Sb", "note": "The lattice lengths are the unstrained crystal's, and the bare levels the strained film's.", "bare_work_function_eV": 3.41}, "fit": "1 cell of NiMnSb(111) on 3 of BN(0001), with [10-1] along [1-100], in 16.3 Å² and 48 atoms; the film is strained by +4.5% and +4.5% in the plane and −4.9% along its normal", "values": {"electron_barrier_eV": 1.42, "hole_barrier_eV": 4.09, "work_of_separation_J_per_m2": 0.4, "shortest_distance_across_A": 2.92, "interface_dipole_eV": 0.93}, "standard_errors": {}, "definitions": {"electron_barrier_eV": "The substrate's conduction edge less the Fermi level.", "hole_barrier_eV": "The Fermi level less the substrate's valence edge.", "work_of_separation_J_per_m2": "The energy to part the interface into two relaxed slabs, with the film still strained.", "shortest_distance_across_A": "The shortest distance between an atom of the substrate and one of the film.", "interface_dipole_eV": "How far joining raises the film's levels against the substrate's, from where a common vacuum level puts them."}, "search": ["the learned potential PET-MAD, with D3's dispersion, relaxed 32 placings, and has a work of separation of 0.81 J/m² for this one", "BN ends, before relaxing and in one cell of its face, in BN, BN at 3.2 Å", "NiMnSb ends, before relaxing and in one cell of its face, in Mn, Ni at 0.8 Å, Sb at 1.7 Å", "the potential has no spin, and was given Ti in place of Mn", "in the search, magnetic NiMnSb kept its bulk's structure throughout"], "other_endings": [], "bonding": "shortest distance across 2.92 Å (Mn–B, the film's atom first); contacts within 1.17 times their covalent radii and 0.7 Å of both atoms' shortest: none", "magnetism": ["bulk NiMnSb is ferromagnetic, with 3.9 µB on Mn and 4.0 µB for each formula unit, which came lowest from 9 collinear starts in VASP's r²SCAN before it was relaxed, by 77 meV for each magnetic atom; longer and non-collinear orders weren't tried, and the real crystal's may differ", "in our DFT code's spheres, which differ from VASP's, its magnetic atoms nearest the interface have 4.1 µB on Mn, against 4.2 µB on Mn at the bare face; inside the slab they have 3.9 µB on Mn", "with spins started as in the bulk, the joined cell has 17.5 µB, and its parts 17.5"], "moments_of_the_structures_atoms_bohr_magnetons": [0.0, 0.0, -0.0, -0.0, 0.0, 0.0, 0.0, 0.0, -0.0, 0.0, 0.0, 0.01, -0.0, -0.0, -0.0, -0.0, 0.0, 0.0, 0.0, 0.0, -0.0, 0.0, -0.0, 0.01, 0.0, -0.0, 0.0, 0.0, 0.0, 0.0, 0.0, 0.0, -0.0, 0.0, 0.0, 0.01, -0.1, 0.16, 3.79, -0.03, 0.26, 3.93, -0.03, 0.3, 3.98, -0.01, 0.43, 4.08], "structure": {"cell_A": [[0.0, 4.334, 0.0], [-3.753, -2.167, 0.0], [0.0, 0.0, 43.2]], "symbols": "B N B N B N B N B N B N B N B N B N B N B N B N B N B N B N B N B N B N Sb Ni Mn Sb Ni Mn Sb Ni Mn Sb Ni Mn", "substrate_atoms": 36, "positions_from_the_learned_potential_A": [[-2.49, 1.44, 6.66], [-1.23, 0.72, 6.66], [-1.26, 0.71, 9.98], [-2.51, 1.44, 9.98], [-2.5, 1.44, 13.35], [-1.25, 0.72, 13.35], [-1.25, 0.72, 16.59], [-2.5, 1.44, 16.59], [-2.52, 1.51, 19.89], [-1.27, 0.79, 19.89], [-1.29, 0.81, 23.36], [-2.52, 1.55, 23.35], [-3.74, -0.72, 6.66], [-2.49, 2.89, 6.66], [-2.51, 2.88, 9.98], [-0.01, 1.44, 9.98], [-3.75, -0.72, 13.35], [-2.5, -1.44, 13.35], [-2.5, -1.44, 16.59], [-3.75, -0.72, 16.59], [-0.02, 1.51, 19.89], [-2.52, -1.38, 19.9], [-2.54, -1.36, 23.1], [-0.02, 1.5, 23.35], [-1.23, 3.61, 6.66], [-3.74, 0.72, 6.66], [-0.01, 2.88, 9.98], [-1.26, 3.6, 9.98], [-1.25, 3.61, 13.35], [0.0, 2.89, 13.35], [0.0, 2.89, 16.59], [-1.25, 3.61, 16.59], [-1.26, -0.66, 19.89], [-0.02, 2.96, 19.88], [-0.04, 2.97, 23.72], [-1.32, -0.64, 23.34], [-1.31, 0.81, 36.54], [-0.06, 2.98, 35.73], [-2.56, -1.36, 34.93], [-0.06, 2.98, 33.32], [-2.56, -1.36, 32.51], [-1.31, 0.81, 31.71], [-2.56, -1.36, 30.1], [-1.31, 0.81, 29.29], [-0.06, 2.98, 28.49], [-1.31, 0.81, 26.88], [-0.06, 2.98, 26.07], [-2.56, -1.36, 25.27]], "relaxed_positions_A": [[-2.49, 1.44, 6.66], [-1.23, 0.72, 6.66], [-1.26, 0.71, 9.98], [-2.51, 1.44, 9.98], [-2.5, 1.44, 13.35], [-1.25, 0.72, 13.35], [-1.25, 0.72, 16.59], [-2.5, 1.44, 16.59], [-2.52, 1.51, 19.83], [-1.27, 0.78, 19.83], [-1.28, 0.8, 23.02], [-2.53, 1.52, 23.02], [-3.74, -0.72, 6.66], [-2.49, 2.89, 6.66], [-2.51, 2.88, 9.98], [-0.01, 1.44, 9.98], [-3.75, -0.72, 13.35], [-2.5, -1.44, 13.35], [-2.5, -1.44, 16.59], [-3.75, -0.72, 16.59], [-0.02, 1.51, 19.83], [-2.52, -1.38, 19.83], [-2.53, -1.37, 23.01], [-0.03, 1.52, 23.02], [-1.23, 3.61, 6.66], [-3.74, 0.72, 6.66], [-0.01, 2.88, 9.98], [-1.26, 3.6, 9.98], [-1.25, 3.61, 13.35], [0.0, 2.89, 13.35], [0.0, 2.89, 16.59], [-1.25, 3.61, 16.59], [-1.27, -0.66, 19.83], [-0.02, 2.95, 19.83], [-0.03, 2.97, 23.04], [-1.28, -0.65, 23.02], [-1.31, 0.82, 36.9], [-0.06, 2.99, 36.1], [-2.56, -1.35, 35.29], [-0.06, 2.99, 33.68], [-2.56, -1.35, 32.88], [-1.31, 0.82, 32.07], [-2.56, -1.35, 30.46], [-1.31, 0.82, 29.6], [-0.07, 2.98, 28.95], [-1.32, 0.82, 27.06], [-0.07, 2.98, 26.46], [-2.57, -1.35, 25.93]], "largest_force_eV_per_A": 0.054}, "run_times": ["structure search with the learned potential PET-MAD and D3 (48 atoms): 161 s on 16 vCPUs (AMD EPYC).", "r²SCAN+rVV10 potentials and edges of a bulk crystal in our DFT code (4 atoms): 3 s on 16 vCPUs (AMD EPYC).", "HSE06 band edges of a bulk crystal in our DFT code (4 atoms): 4 s on 16 vCPUs (AMD EPYC).", "r²SCAN+rVV10 relaxation of a slab in our DFT code, 3 runs (12 to 48 atoms): 26 to 297 s each on 16 vCPUs (AMD EPYC).", "r²SCAN+rVV10 single point of a slab in our DFT code, 3 runs (12 to 48 atoms): 28 to 165 s each on 16 vCPUs (AMD EPYC)."]}